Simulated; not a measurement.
{"material": "P-3m1 PtS₂(0001) on P6₃mc InN(0001)A", "family": "junctions of semiconductors and insulators", "design": {"substrate": "InN", "film": "PtS2", "fit": 1}, "method": "One abrupt interface between two stoichiometric slabs in vacuum, at 0 K, with the film strained to the substrate. Indices are on the axes of each space group's standard setting. Each crystal was relaxed beforehand in r²SCAN+rVV10 in VASP. The learned potential PET-MAD ranked its faces and endings, and with D3 chose the arrangement, and but for magnetic metals and some other magnets set the film's thinning and inner displacements and each slab's far face, which DFT holds as they are. r²SCAN+rVV10 in our DFT code (PAW, 480 eV, dipole correction) relaxed up to 6 Å on each side of the interface, and the same atoms of each slab alone, for up to three pairs of endings. The values are those of the pair with the highest work of separation less the cost of its two cuts, which is the potential's. Band edges are those of the unstrained bulk crystals in HSE06, plus any spin–orbit shift, lined up by the atoms' potentials in each slab's middle, and followed to the interface along any field there. The spin–orbit shifts of InN are HSE06's own, on that build. They're how far the whole zone's edges move, against the mean potential, when the coupling is turned on. The spin–orbit shifts of PtS₂ are from r²SCAN in VASP. A bare slab's levels follow its field only until a band edge reaches the Fermi level, but the dipole follows it all the way, as the joined cell's levels do.", "check_against_measurements": {"summary": "The valence offsets were compared with published measurements on 103 pairs, whatever face was measured, and the conduction offsets on 40, many of them derived from measured gaps. They were 0.91 and 0.93 eV off (root mean square). Half of the valence offsets were within 0.38 eV, but 19 missed by over 1 eV, and the worst by 3.9 eV. Sorted afterwards, those with a face that is said to be made neutral by a partly filled plane, or with a warning of a field, did no better than predicting no change, and those with a gap of over 6 eV were about 1.2 eV off. The work and the dipole are unchecked. About a fifth of the library was added after this comparison: most of its magnets, ordered alloys and semimetals, every crystal of over 24 atoms, and those with Pr, Nd or a noble gas.", "properties": {"valence offset": {"bar": "missed, with a mean error in a change of 0.92 eV, against a bar of 0.35 and 1.76 for predicting no change", "least_change_taken_as_resolved": "0.95 eV"}, "conduction offset": {"bar": "missed, with a mean error in a change of 0.70 eV, against a bar of 0.35 and 1.42 for predicting no change", "least_change_taken_as_resolved": "0.95 eV"}}}, "warnings": ["Nothing tests how far the two crystals would react in time, or whether this interface could be grown. Other faces, endings or oxygen contents can give very different values."], "caution": "Some of these results are doubtful; see the notes after them.", "substrate": {"formula": "InN", "space_group": "P6_3mc", "lattice_lengths_A": [3.54, 3.54, 5.723], "face": "(0001)A", "cells_in_the_ending": 4, "outer_planes_before_relaxing": "N, In₄ at 2.2 Å, N₄ at 2.9 Å", "on_the_relaxed_bare_face": "each element's outermost atom lies at a depth of 0.0 Å for N and 1.2 Å for In", "hse06_gap_eV": 0.68, "r2scan_rvv10_gap_without_spin_orbit_coupling_eV": 0.04, "spin_orbit_coupling_included": true, "bare_ionisation_energy_eV": null, "bare_electron_affinity_eV": null}, "film": {"formula": "PtS2", "space_group": "P-3m1", "lattice_lengths_A": [3.556, 3.556, 5.094], "face": "(0001)", "cells_in_the_ending": 1, "outer_planes_before_relaxing": "S, Pt at 1.2 Å, S at 2.5 Å", "on_the_relaxed_bare_face": "each element's outermost atom lies at a depth of 0.0 Å for S and 1.2 Å for Pt", "note": "The lattice lengths are the unstrained crystal's, and the bare levels the strained film's.", "hse06_gap_eV": 1.2, "r2scan_rvv10_gap_without_spin_orbit_coupling_eV": 0.73, "spin_orbit_coupling_included": true, "bare_ionisation_energy_eV": 5.97, "bare_electron_affinity_eV": 4.77}, "fit": "4 cells of PtS₂(0001) on 4 of InN(0001)A, with [2-1-10] along [11-20], in 43.4 Å² and 124 atoms; the film is strained by −0.4% and −0.4% in the plane and +0.7% along its normal", "values": {"valence_offset_eV": 0.91, "conduction_offset_eV": 1.42, "work_of_separation_J_per_m2": 1.28, "shortest_distance_across_A": 1.57, "interface_dipole_eV": 0.58, "alignment": "a broken gap (type III), with the lower conduction edge in InN and the higher valence edge in PtS₂"}, "standard_errors": {"valence_offset_eV": 0.2, "conduction_offset_eV": 0.2, "interface_dipole_eV": 0.2}, "definitions": {"valence_offset_eV": "The film's valence edge less the substrate's.", "conduction_offset_eV": "The film's conduction edge less the substrate's.", "work_of_separation_J_per_m2": "The energy to part the interface into two relaxed slabs, with the film still strained.", "shortest_distance_across_A": "The shortest distance between an atom of the substrate and one of the film.", "interface_dipole_eV": "How far joining raises the film's levels against the substrate's, from where a common vacuum level puts them.", "standard_errors": "Rough allowances for tied endings, a field in a slab, charge in r²SCAN's bands or a semimetal's gap on the k-mesh. They aren't statistical, and leave out the method's own error."}, "search": ["the learned potential PET-MAD, with D3's dispersion, relaxed 32 placings of 2 pairs of endings, and has a work of separation of 1.44 J/m² for this one", "InN(0001)A is made neutral by a partly filled outer plane, and ends, before relaxing and in 4 cells of its face, in N, In₄ at 2.2 Å, N₄ at 2.9 Å", "PtS₂ ends, before relaxing and in one cell of its face, in S, Pt at 1.2 Å, S at 2.5 Å"], "other_endings": null, "bonding": "shortest distance across 1.57 Å (S–N, the film's atom first); contacts within 1.17 times their covalent radii and 0.7 Å of both atoms' shortest: S–N 2.3 per nm² at 1.57 Å", "structure": {"cell_A": [[7.081, 0.0, 0.0], [-3.54, 6.132, 0.0], [0.0, 0.0, 60.48]], "symbols": "N N N In In In In N N N N In In In In N N N N In In In In N N N N In In In In N N N N In In In In N N N N In In In In N N N N In In In In N N N N In In In In N S Pt S S Pt S S Pt S S Pt S S Pt S S Pt S S Pt S S Pt S S Pt S S Pt S S Pt S S Pt S S Pt S S Pt S S Pt S S Pt S S Pt S S Pt S S Pt S S Pt S", "substrate_atoms": 64, "positions_from_the_learned_potential_A": [[1.8, 5.08, 7.13], [3.54, 2.08, 7.12], [-1.8, 5.09, 7.12], [5.12, 0.9, 7.74], [3.54, 4.08, 7.7], [1.97, 0.91, 7.74], [-0.0, 4.3, 7.74], [5.32, 1.03, 9.89], [3.54, 4.09, 9.92], [1.76, 1.03, 9.9], [0.0, 4.07, 9.9], [1.79, 5.1, 10.57], [3.54, 2.06, 10.58], [-1.79, 5.1, 10.57], [0.0, 2.04, 10.59], [1.77, 5.11, 12.74], [3.54, 2.04, 12.74], [-1.77, 5.11, 12.74], [-0.0, 2.04, 12.74], [5.31, 1.02, 13.44], [3.54, 4.09, 13.44], [1.77, 1.02, 13.44], [-0.0, 4.09, 13.44], [5.31, 1.02, 15.6], [3.54, 4.09, 15.6], [1.77, 1.02, 15.6], [-0.0, 4.09, 15.6], [1.77, 5.11, 16.3], [3.54, 2.04, 16.3], [-1.77, 5.11, 16.3], [-0.0, 2.04, 16.3], [1.77, 5.11, 18.47], [3.54, 2.04, 18.47], [-1.77, 5.11, 18.47], [-0.0, 2.04, 18.47], [5.31, 1.02, 19.16], [3.54, 4.09, 19.16], [1.77, 1.02, 19.16], [-0.0, 4.09, 19.16], [5.31, 1.02, 21.33], [3.54, 4.09, 21.33], [1.77, 1.02, 21.33], [-0.0, 4.09, 21.33], [1.77, 5.11, 22.02], [3.54, 2.04, 22.02], [-1.77, 5.11, 22.02], [-0.0, 2.04, 22.02], [1.75, 5.1, 24.21], [3.54, 2.05, 24.18], [-1.75, 5.1, 24.21], [-0.0, 2.07, 24.21], [5.31, 1.02, 24.81], [3.54, 4.09, 24.81], [1.77, 1.02, 24.81], [-0.0, 4.09, 24.95], [5.28, 1.04, 26.98], [3.54, 4.06, 26.98], [1.79, 1.04, 26.98], [-0.0, 4.09, 27.23], [1.83, 5.15, 27.75], [3.54, 2.05, 27.56], [-1.84, 5.15, 27.74], [-0.0, 1.97, 27.74], [-0.0, 0.01, 28.97], [-1.78, 5.12, 53.36], [1.76, 1.03, 52.11], [3.53, 0.01, 50.89], [-1.77, 5.13, 48.25], [1.77, 1.04, 47.01], [3.54, 0.02, 45.78], [-1.77, 5.13, 43.12], [1.77, 1.04, 41.89], [3.54, 0.02, 40.65], [-1.77, 5.13, 37.99], [1.77, 1.04, 36.76], [3.54, 0.02, 35.52], [-1.75, 5.11, 32.84], [1.78, 1.04, 31.61], [3.54, 0.02, 30.3], [1.76, 5.12, 53.36], [5.3, 1.03, 52.11], [7.07, 0.01, 50.89], [1.77, 5.13, 48.25], [5.31, 1.04, 47.01], [-0.0, 0.02, 45.78], [1.77, 5.13, 43.12], [5.31, 1.04, 41.89], [-0.0, 0.02, 40.65], [1.77, 5.13, 37.99], [5.31, 1.04, 36.76], [-0.0, 0.02, 35.52], [1.75, 5.11, 32.84], [5.29, 1.04, 31.61], [-0.0, 0.01, 30.54], [-0.01, 2.05, 53.36], [-0.01, 4.1, 52.11], [1.76, 3.08, 50.89], [-0.0, 2.06, 48.25], [-0.0, 4.1, 47.01], [1.77, 3.08, 45.78], [-0.0, 2.06, 43.12], [-0.0, 4.1, 41.89], [1.77, 3.08, 40.65], [-0.0, 2.06, 37.99], [-0.0, 4.1, 36.76], [1.77, 3.08, 35.52], [-0.0, 2.07, 32.84], [-0.0, 4.1, 31.56], [1.78, 3.07, 30.3], [3.53, 2.05, 53.36], [3.53, 4.1, 52.11], [5.3, 3.08, 50.89], [3.54, 2.06, 48.25], [3.54, 4.1, 47.01], [-1.77, 3.08, 45.78], [3.54, 2.06, 43.12], [3.54, 4.1, 41.89], [-1.77, 3.08, 40.65], [3.54, 2.06, 37.99], [3.54, 4.1, 36.76], [-1.77, 3.08, 35.52], [3.54, 2.05, 32.88], [3.54, 4.08, 31.61], [5.3, 3.07, 30.3]], "relaxed_positions_A": [[1.8, 5.08, 7.13], [3.54, 2.08, 7.12], [-1.8, 5.09, 7.12], [5.12, 0.9, 7.74], [3.54, 4.08, 7.7], [1.97, 0.91, 7.74], [-0.0, 4.3, 7.74], [5.32, 1.03, 9.89], [3.54, 4.09, 9.92], [1.76, 1.03, 9.9], [0.0, 4.07, 9.9], [1.79, 5.1, 10.57], [3.54, 2.06, 10.58], [-1.79, 5.1, 10.57], [0.0, 2.04, 10.59], [1.77, 5.11, 12.74], [3.54, 2.04, 12.74], [-1.77, 5.11, 12.74], [0.0, 2.04, 12.74], [5.31, 1.02, 13.44], [3.54, 4.09, 13.44], [1.77, 1.02, 13.44], [0.0, 4.09, 13.44], [5.31, 1.02, 15.6], [3.54, 4.09, 15.6], [1.77, 1.02, 15.6], [0.0, 4.09, 15.6], [1.77, 5.11, 16.3], [3.54, 2.04, 16.3], [-1.77, 5.11, 16.3], [0.0, 2.04, 16.3], [1.77, 5.11, 18.47], [3.54, 2.04, 18.47], [-1.77, 5.11, 18.47], [0.0, 2.04, 18.47], [5.31, 1.02, 19.16], [3.54, 4.09, 19.16], [1.77, 1.02, 19.16], [0.0, 4.09, 19.16], [5.31, 1.02, 21.33], [3.54, 4.09, 21.33], [1.77, 1.02, 21.33], [0.0, 4.09, 21.33], [1.77, 5.11, 22.02], [3.54, 2.04, 22.02], [-1.77, 5.11, 22.02], [0.0, 2.04, 22.02], [1.76, 5.1, 24.21], [3.54, 2.04, 24.17], [-1.76, 5.1, 24.21], [0.0, 2.06, 24.21], [5.3, 1.03, 24.84], [3.54, 4.08, 24.84], [1.78, 1.03, 24.84], [0.0, 4.09, 24.95], [5.27, 1.04, 27.0], [3.54, 4.05, 27.0], [1.81, 1.04, 27.0], [0.0, 4.09, 27.21], [1.83, 5.15, 27.73], [3.54, 2.04, 27.72], [-1.83, 5.15, 27.75], [-0.0, 1.97, 27.73], [-0.01, 0.01, 28.99], [-1.77, 5.1, 53.33], [1.77, 1.02, 52.08], [3.55, -0.0, 50.86], [-1.76, 5.11, 48.21], [1.78, 1.02, 46.98], [3.55, 0.0, 45.75], [-1.76, 5.11, 43.08], [1.78, 1.02, 41.85], [3.55, 0.0, 40.62], [-1.76, 5.11, 37.95], [1.78, 1.02, 36.72], [3.55, 0.0, 35.49], [-1.76, 5.11, 32.85], [1.78, 1.04, 31.62], [3.53, 0.03, 30.26], [1.78, 5.1, 53.33], [5.32, 1.02, 52.08], [7.09, -0.0, 50.86], [1.78, 5.11, 48.21], [5.32, 1.02, 46.98], [0.01, 0.0, 45.75], [1.78, 5.11, 43.08], [5.32, 1.02, 41.85], [0.01, 0.0, 40.62], [1.78, 5.11, 37.95], [5.32, 1.02, 36.72], [0.01, 0.0, 35.49], [1.75, 5.11, 32.85], [5.29, 1.04, 31.62], [-0.01, 0.01, 30.56], [0.0, 2.04, 53.33], [0.0, 4.08, 52.08], [1.77, 3.06, 50.86], [0.01, 2.05, 48.21], [0.01, 4.09, 46.98], [1.78, 3.07, 45.75], [0.01, 2.05, 43.08], [0.01, 4.09, 41.85], [1.78, 3.07, 40.62], [0.01, 2.05, 37.95], [0.01, 4.09, 36.72], [1.78, 3.07, 35.49], [0.0, 2.07, 32.85], [-0.0, 4.1, 31.57], [1.79, 3.06, 30.26], [3.55, 2.04, 53.33], [3.54, 4.08, 52.08], [5.32, 3.06, 50.86], [3.55, 2.05, 48.21], [3.55, 4.09, 46.98], [-1.76, 3.07, 45.75], [3.55, 2.05, 43.08], [3.55, 4.09, 41.85], [-1.76, 3.07, 40.62], [3.55, 2.05, 37.95], [3.55, 4.09, 36.72], [-1.76, 3.07, 35.49], [3.54, 2.05, 32.86], [3.54, 4.08, 31.62], [5.29, 3.07, 30.26]], "largest_force_eV_per_A": 0.058}, "notes_on_the_results": {"warnings": ["The slab of InN carries a field, by which its levels are put 0.60 eV lower at the interface than in its middle. The values are less sure for that.", "Alone, the slab of InN has states deep in its gap, as a face that isn't fully reconstructed does. Its bare levels, the dipole and the work may therefore be far from a real surface's, and so may the line-up where the crystals hardly bond.", "r²SCAN all but closes InN's gap, so its edges are less sure.", "In r²SCAN's narrower gaps the two crystals' bands overlap, so charge that passes between them may make the offsets too small.", "The joined cell has rearranged, moving an atom of N in InN by 2.2 Å, and another search could end elsewhere.", "Alone, the slab of InN has rearranged, moving an atom of N by 2.2 Å, much as in the joined cell. Its bare levels are that slab's, and the work is measured against it.", "The comparison with measurements had no search of the whole zone, and took every spin–orbit shift from r²SCAN, so it doesn't test how the edges of InN are found here."], "why_null": "Values of other_endings, bare_ionisation_energy_eV and bare_electron_affinity_eV that aren't known to be sound are left out."}, "run_times": ["structure search with the learned potential PET-MAD and D3 (124 atoms): 274 s on 16 vCPUs (AMD EPYC).", "r²SCAN+rVV10 potentials and edges of a bulk crystal in our DFT code, 2 runs (3 to 4 atoms): 4 s each on 16 vCPUs (AMD EPYC).", "HSE06 band edges of a bulk crystal in our DFT code, 2 runs (3 to 4 atoms): 6 s each on 16 vCPUs (AMD EPYC, Intel Xeon).", "r²SCAN+rVV10 relaxation of a slab in our DFT code, 5 runs (60 to 124 atoms): 41 to 593 s each on 16 vCPUs (AMD EPYC, Intel Xeon).", "r²SCAN+rVV10 single point of a slab in our DFT code, 5 runs (60 to 124 atoms): 45 to 336 s each on 16 vCPUs (AMD EPYC, Intel Xeon).", "HSE06 band edges of InN, at listed points and over the zone, in our DFT code (4 atoms): 10 s on 16 vCPUs (AMD EPYC).", "HSE06 band edges of InN over the zone, without and with spin–orbit coupling, each started from r²SCAN, in our DFT code (4 atoms): 100 s on 16 vCPUs (Intel Xeon).", "HSE06 band edges of PtS₂, at listed points and over the zone, in our DFT code (3 atoms): 11 s on 16 vCPUs (AMD EPYC)."]}